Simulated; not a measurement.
{"series": "Diffusion of Ge in place of Cu, with one Cu vacancy, along grain boundaries of CuAl2 (θ phase)", "what_changes": "the boundary", "about": "These values are gathered from the members' own records, and the series may have further members that aren't given here. A pair of members is compared in the methods that have both. The methods disagree on it if two put it in opposite orders, each by more than any stated margin, and it's otherwise too close to tell if one is within that margin. Signs are counted likewise. A percentage is null where the mean size is within the margin. Agreement between methods doesn't show that they're right.", "quantities": [{"quantity": "migration barrier in the easiest direction, in eV"}, {"quantity": "segregation energy of the lowest state, in eV (negative where it's bound)", "methods_and_checks": ["r²SCAN forms and saddles in the DFT code, from a learned potential's search, with the other methods as single points on those structures, scaled to their own lattices. They're at 0 K, with one defect in a small periodic cell. Each migration barrier counts from the lowest state in its own cell, so a boundary that binds the mover can have a higher one than the crystal and still carry more. A migration barrier leaves out the cost of forming the defect. Antisites weren't sought beside a guest, while one of the host's own defects stands for any small group that was found with that atom less or more. Too few measurements could be compared to pass or fail our migration barriers in conducting compounds. The mean error of r²SCAN was 1.56 eV for 3 loosely measured activation energies of guests in films of TiN (205% of their size, with all of ours too high). Such measurements disagree widely, and a film may have open gaps between its grains. "], "members": [{"member": "(112)[1-10] symmetric tilt boundary", "note": "At the boundary its lowest form is Al on Cu, Ge on Al and an empty site of Cu, which in r²SCAN is 0.03 eV under the lowest listed one with no antisite. For Ge in place of Cu, with one Cu vacancy, at the boundary: its lowest form has an atom on another element's site, and might come apart. Such forms weren't sought systematically, so other cells may have one that was missed. The relaxed hops of its routes don't pass that form, so its barriers assume equilibrium between the forms, and leaving it may take more. For Ge in place of Cu, with one Cu vacancy, at the boundary: its route along [1-10] passes a form with an atom on another element's site, and such routes weren't sought systematically. For Ge in place of Cu, with one Cu vacancy, in the perfect crystal: its route in any direction passes a form with an atom on another element's site, and such routes weren't sought systematically. At the boundary a lone Cu vacancy's lowest route passes through antisites in r²SCAN. Those weren't sought systematically beside the guest, so the guest's barrier may be too high, and its values don't compare with that vacancy's.", "r²SCAN": -0.49, "PBEsol": -0.49, "RPBE": -0.39}, {"member": "Σ5 (310)[001] symmetric tilt boundary", "note": "For Ge in place of Cu, with one Cu vacancy, at the boundary: its route along [001] passes a form with an atom on another element's site, and such routes weren't sought systematically. For Ge in place of Cu, with one Cu vacancy, in the perfect crystal: its route in any direction passes a form with an atom on another element's site, and such routes weren't sought systematically. At the boundary a lone Cu vacancy's lowest route passes through antisites in r²SCAN. Those weren't sought systematically beside the guest, so the guest's barrier may be too high, and its values don't compare with that vacancy's.", "r²SCAN": -0.61, "PBEsol": -0.64, "RPBE": -0.55}, {"member": "(211) twin boundary", "note": "For Ge in place of Cu, with one Cu vacancy, at the boundary: its route along [01-1] passes a form with an atom on another element's site, and such routes weren't sought systematically. For Ge in place of Cu, with one Cu vacancy, in the perfect crystal: its route in any direction passes a form with an atom on another element's site, and such routes weren't sought systematically. At the boundary a lone Cu vacancy's lowest route passes through antisites in r²SCAN. Those weren't sought systematically beside the guest, so the guest's barrier may be too high, and its values don't compare with that vacancy's.", "r²SCAN": -0.58, "PBEsol": -0.57, "RPBE": -0.51}], "agreement": {"margin": 0.05, "all methods": {"on_each_member's_sign": {"agree": 3, "disagree": 0}, "on_each_pair's_order": {"agree": 2, "disagree": 0, "too_close_to_tell": 1}}, "PBEsol against r²SCAN": {"on_each_member's_sign": {"agree": 3, "disagree": 0}, "on_each_pair's_order": {"agree": 2, "disagree": 0, "too_close_to_tell": 1}, "mean_difference": -0.00667, "mean_absolute_difference_as_percent_of_the_mean_size": 2.4, "mean_absolute_difference_in_changes_between_members_as_percent_of_their_mean_size": 33.3}, "RPBE against r²SCAN": {"on_each_member's_sign": {"agree": 3, "disagree": 0}, "on_each_pair's_order": {"agree": 2, "disagree": 0, "too_close_to_tell": 1}, "mean_difference": 0.0767, "mean_absolute_difference_as_percent_of_the_mean_size": 13.7, "mean_absolute_difference_in_changes_between_members_as_percent_of_their_mean_size": 33.3}}}, {"quantity": "migration barrier in the easiest direction less the perfect crystal's, in eV"}, {"quantity": "activation energy of that mover's dilute flux in the easiest direction less the perfect crystal's, in eV (with the segregation energy counted)"}]}